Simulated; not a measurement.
{"series": "Adsorption of the hydrides of C, N, O and F on amorphous Si₃N₄ with 4.3 NH₂ and 4.3 NH per nm²", "what_changes": "the element", "about": "These values are gathered from the members' own records, and the series may have further members that aren't given here. A pair of members is compared in the methods that have both. The methods disagree on it if two put it in opposite orders, each by more than any stated margin, and it's otherwise too close to tell if one is within that margin. Signs are counted likewise. A percentage is null where the mean size is within the margin. Agreement between methods doesn't show that they're right.", "quantities": [{"quantity": "adsorption energy, in eV", "methods_and_checks": ["Plane-wave PAW DFT, with one adsorbate in a periodic slab's cell. A learned potential proposed the poses, r²SCAN+rVV10 relaxed the best, and the other functionals took its lowest structure, which they relaxed again on metals and left as it was elsewhere, so another form may be lower in them. Each value is for the lowest structure found in which the adsorbate stays whole, counted from the clean slab and the free adsorbate, and is negative for binding. A member that reacted in every start, or in effect in its lowest structure, is missing. Reactions weren't searched for and no barrier was calculated, so a member with no remark on a lower product may be only metastable too. Members can also differ in their cell, as each one's coverage shows, and unlike surfaces in their slab's thickness and in how fully they're ended."], "members": [{"member": "CH4", "note": "0.9 per nm²; no bond to the surface; counted from a metastable form of the clean slab; its class is unchecked against measurements", "r²SCAN+rVV10": -0.2, "rev-vdW-DF2": -0.18, "RPBE-D3": -0.21, "HSE06-D3": -0.22, "ωB97M-V": -0.22}, {"member": "NH3", "note": "0.9 per nm²; N bonded to the surface's Si at 2.05 Å, hydrogen-bonded; counted from a metastable form of the clean slab; its class is unchecked against measurements", "r²SCAN+rVV10": -0.61, "rev-vdW-DF2": -0.54, "RPBE-D3": -0.53, "HSE06-D3": -0.57, "ωB97M-V": -0.54}, {"member": "H2O", "note": "0.9 per nm²; hydrogen-bonded; counted from a metastable form of the clean slab; its class is unchecked against measurements", "r²SCAN+rVV10": -0.75, "rev-vdW-DF2": -0.71, "RPBE-D3": -0.7, "HSE06-D3": -0.76, "ωB97M-V": -0.7}, {"member": "HF", "note": "0.9 per nm²; hydrogen-bonded; counted from a metastable form of the clean slab; its class is unchecked against measurements", "r²SCAN+rVV10": -1.0, "rev-vdW-DF2": -0.95, "RPBE-D3": -0.93, "HSE06-D3": -0.93, "ωB97M-V": -0.89}], "agreement": {"margin": 0.05, "all methods": {"on_each_member's_sign": {"agree": 4, "disagree": 0}, "on_each_pair's_order": {"agree": 6, "disagree": 0}}, "rev-vdW-DF2 against r²SCAN+rVV10": {"on_each_member's_sign": {"agree": 4, "disagree": 0}, "on_each_pair's_order": {"agree": 6, "disagree": 0}, "mean_difference": 0.045, "mean_absolute_difference_as_percent_of_the_mean_size": 7.0, "mean_absolute_difference_in_changes_between_members_as_percent_of_their_mean_size": 6.3}, "RPBE-D3 against r²SCAN+rVV10": {"on_each_member's_sign": {"agree": 4, "disagree": 0}, "on_each_pair's_order": {"agree": 6, "disagree": 0}, "mean_difference": 0.0475, "mean_absolute_difference_as_percent_of_the_mean_size": 8.2, "mean_absolute_difference_in_changes_between_members_as_percent_of_their_mean_size": 11.4}, "HSE06-D3 against r²SCAN+rVV10": {"on_each_member's_sign": {"agree": 4, "disagree": 0}, "on_each_pair's_order": {"agree": 6, "disagree": 0}, "mean_difference": 0.02, "mean_absolute_difference_as_percent_of_the_mean_size": 5.5, "mean_absolute_difference_in_changes_between_members_as_percent_of_their_mean_size": 12.6}, "ωB97M-V against r²SCAN+rVV10": {"on_each_member's_sign": {"agree": 4, "disagree": 0}, "on_each_pair's_order": {"agree": 6, "disagree": 0}, "mean_difference": 0.0525, "mean_absolute_difference_as_percent_of_the_mean_size": 9.8, "mean_absolute_difference_in_changes_between_members_as_percent_of_their_mean_size": 16.1}}}]}